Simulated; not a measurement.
{"property": "how strain changes a point defect's energies", "host": "zinc-blende GaSb", "formula": "GaSb", "defect": "Si on a site of Sb paired with a vacancy of Sb", "symbol": "Si_Sb–v_Sb", "method": "Plane-wave PAW DFT, in a supercell of 256 sites with one k-point away from Γ, Gaussian smearing of 0.01 eV and no symmetry, at 0 K and without vibrations, dispersion or spin–orbit coupling. Each charge starts from its own lowest site, structure and spin, which a search of many sites, rebonded shapes and random moves had found in r²SCAN and HSE06, without strain and with an older build. Other low shapes or spins were tried again here, and any that came lower was taken. HSE06 relaxed the atoms to 0.005 eV/Å without strain, and to 0.01 at each strain of the series. DD-r²SCAN and r²SCAN each moved the atoms again, without strain. Each method has its own lattice and elastic constants, and its cutoff's middle is 390 eV in HSE06, 450 eV in DD-r²SCAN and 450 eV in r²SCAN. DD-r²SCAN is a dielectric-dependent global hybrid on r²SCAN, whose 6.5% of exact exchange is the inverse of r²SCAN's optical permittivity. Each relaxed cell was searched for lower electronic states. A strained one starts from the unstrained structure and magnetic order, so another form may come lower under strain. Dipoles come from the stress less the perfect supercell's, averaged over the defect's own symmetry. Charged formation energies have Kumagai and Oba's correction, with r²SCAN's static permittivity and its slope in the strain. Their dipoles take the band edge's own slope, in place of the program's estimated offset.", "known_error": "Against measurements, and as a share of their mean size, HSE06 missed the volumes of 12 dopants in Si, Ge, GaAs and diamond by 20% on average, the pressure shifts of 16 levels in Si, Ge, GaAs and InP by 19%, and the traceless dipoles of 6 defects in Si and diamond by 26%, with every clear sign right. Most of those levels' shifts are largely the band's own. No other host was checked, and so no oxide or nitride.", "definitions": "Strain and stress are positive in tension. The conventional cell's a lies along x and its b in the plane of x and y, and tensors are listed as xx, yy, zz, yz, xz and xy. The elastic dipole is minus the formation energy's slope in the strain, with the atoms' chemical potentials fixed. The relaxation volume is that energy's slope in the pressure, where 1 Å³ is 6.24 meV/GPa. It's the crystal's change of volume at a fixed number of sites. An atom's listed neighbours are only its nearest, and may leave out bonds that are over about a tenth longer. So these volumes and the series leave out the new site that a vacancy's atom may take elsewhere, which its formation volume and enthalpy would include. A charged defect's values depend on where its electrons go, and have the Fermi level tied to the valence band's top unless they name the conduction band. Where a strain splits either edge, dipoles and slopes take its mean, while the series takes the highest valence state and the lowest conduction one. Under biaxial strain the crystal is a film on the named plane with a free face, and under uniaxial stress a bar along the named direction with free sides, both by linear elasticity. Slopes are for the printed orientation under each equivalent plane or direction. The series takes at each sign the one that lowers the energy most, as if the defect could turn. Each charge is oriented and turned by itself, so the difference of two charges' printed slopes needn't be a level's.", "notes": ["By the search it can also take the charge -2, at which it wasn't strained."], "host_crystal": {"space_group": "F-43m", "a_b_c_Å": {"HSE06": [6.141, 6.141, 6.141], "DD-r²SCAN": [6.122, 6.122, 6.122], "r²SCAN": [6.132, 6.132, 6.132]}, "volume_per_atom_Å3": {"HSE06": 28.94, "DD-r²SCAN": 28.68, "r²SCAN": 28.82}, "bulk_modulus_GPa": {"HSE06": 54, "DD-r²SCAN": 55, "r²SCAN": 54}, "elastic_constants_in_HSE06_GPa": {"C11": 87, "C12": 37, "C44": 44}, "band_gap_eV": {"HSE06": 0.73, "DD-r²SCAN": 0.73, "r²SCAN": 0.42}, "gap_under_pressure_meV_per_GPa": {"HSE06": 153.1, "DD-r²SCAN": 145.1, "r²SCAN": 141.1}, "dipole_to_add_per_unit_charge_for_the_conduction_band_in_HSE06_eV": [8.2, 8.2, 8.2, 0.0, 0.0, 0.0]}, "states": [{"charge": 2, "net_spin_μB": 0, "structure_in_HSE06": {"point_group_within_0.04_Å": "m", "in_words": "One Si has 4 Ga at 2.39 to 2.46 Å, and lies on a site of Sb, which in the perfect crystal has 4 neighbours at a mean 2.66 Å. A site of Sb, which in the perfect crystal has 4 neighbours at a mean 2.66 Å, is empty, with 4 Ga at 3.23 to 3.27 Å from its middle. The host's other largest moves are Ga by 0.65 Å, Ga by 0.58 Å, Ga by 0.58 Å and Ga by 0.57 Å.", "nearest_atoms_Å": ["Si 1.56 0.03 -1.56", "Ga 0.41 -1.72 -0.41", "Ga 0.10 1.36 -2.98", "Ga 2.98 1.36 -0.10", "Ga 2.95 -1.46 -2.95", "Ga -3.43 -1.89 3.43", "Ga 0.32 1.85 3.41", "Ga -3.41 1.85 -0.32"]}, "Bader_charges_and_volumes_in_HSE06": "Si -0.26 e and 26.8 Å³; the perfect host's Ga +0.44 e and 20.6 Å³; the perfect host's Sb -0.44 e and 37.3 Å³", "elastic_dipole_eV": {"HSE06": [5.1, 4.8, 5.1, 0.1, -0.3, -0.1], "DD-r²SCAN": [4.7, 4.4, 4.7, 0.1, -0.4, -0.1], "r²SCAN": [4.6, 4.2, 4.6, 0.1, -0.4, -0.1]}, "relaxation_volume_Å3": {"HSE06": 15.0, "DD-r²SCAN": 13.4, "r²SCAN": 13.3}, "relaxation_volume_with_the_Fermi_level_at_the_conduction_band_Å3": {"HSE06": 64.1, "DD-r²SCAN": 59.9, "r²SCAN": 58.5}, "slopes_of_the_formation_energy": {"meV_per_%_of_biaxial_strain": {"(0 0 1), (1 0 0)": {"HSE06": -56, "DD-r²SCAN": -51, "r²SCAN": -49}, "(0 1 0)": {"HSE06": -62, "DD-r²SCAN": -57, "r²SCAN": -56}}, "meV_per_%_of_strain_under_uniaxial_stress": {"[1 1 0], [0 1 -1], [1 0 1]": {"HSE06": -27, "DD-r²SCAN": -24, "r²SCAN": -23}, "[1 -1 0], [0 1 1]": {"HSE06": -28, "DD-r²SCAN": -25, "r²SCAN": -25}, "[1 0 -1]": {"HSE06": -34, "DD-r²SCAN": -32, "r²SCAN": -31}}}}, {"charge": 0, "net_spin_μB": 0, "structure_in_HSE06": {"point_group_within_0.04_Å": "1", "in_words": "One Si has 4 Ga at 2.39 to 2.46 Å, and lies on a site of Sb, which in the perfect crystal has 4 neighbours at a mean 2.66 Å. A site of Sb, which in the perfect crystal has 4 neighbours at a mean 2.66 Å, is empty, with 2 Ga at 2.07 to 2.14 Å and 2 Ga at 3.14 to 3.21 Å from its middle. The host's other largest moves are Ga by 0.72 Å, Ga by 0.62 Å, Ga by 0.59 Å and Ga by 0.48 Å.", "nearest_atoms_Å": ["Si 1.56 -0.03 1.56", "Ga -3.03 1.05 -2.60", "Ga -3.04 -1.07 -0.47", "Ga 0.38 1.69 0.38", "Ga 2.98 -1.36 0.10", "Ga 0.06 -1.39 2.90", "Ga 2.95 1.46 2.94", "Ga 0.25 -1.79 -3.36"]}, "Bader_charges_and_volumes_in_HSE06": "Si -0.27 e and 26.4 Å³", "elastic_dipole_eV": {"HSE06": [-5.7, -11.1, -10.8, 6.2, 0.4, 0.2], "DD-r²SCAN": [-6.5, -11.7, -11.4, 6.0, 0.5, 0.3], "r²SCAN": [-6.6, -11.5, -11.2, 5.8, 0.5, 0.3]}, "relaxation_volume_Å3": {"HSE06": -27.6, "DD-r²SCAN": -28.6, "r²SCAN": -29.3}, "slopes_of_the_formation_energy": {"meV_per_%_of_biaxial_strain": {"(0 0 1)": {"HSE06": 77, "DD-r²SCAN": 85, "r²SCAN": 86}, "(0 1 0)": {"HSE06": 71, "DD-r²SCAN": 79, "r²SCAN": 80}, "(1 0 0)": {"HSE06": 171, "DD-r²SCAN": 175, "r²SCAN": 171}}, "meV_per_%_of_strain_under_uniaxial_stress": {"[1 1 0]": {"HSE06": 35, "DD-r²SCAN": 38, "r²SCAN": 39}, "[1 -1 0], [1 0 -1]": {"HSE06": 40, "DD-r²SCAN": 44, "r²SCAN": 45}, "[0 1 1]": {"HSE06": 20, "DD-r²SCAN": 24, "r²SCAN": 24}, "[0 1 -1]": {"HSE06": 146, "DD-r²SCAN": 147, "r²SCAN": 142}, "[1 0 1]": {"HSE06": 30, "DD-r²SCAN": 34, "r²SCAN": 34}}}}], "levels": [{"transition": "(+2/0)", "notes": ["In DD-r²SCAN and r²SCAN it lies outside the gap."], "above_the_valence_band_eV": {"HSE06": 0.09, "DD-r²SCAN": -0.04, "r²SCAN": -0.17}, "growth_of_its_distance_from_the_valence_band_meV_per_GPa": {"HSE06": -133, "DD-r²SCAN": -131, "r²SCAN": -133}, "growth_of_its_distance_from_the_conduction_band_meV_per_GPa": {"HSE06": 286, "DD-r²SCAN": 276, "r²SCAN": 274}}], "agreement_of_the_methods": "Each of the defect's volumes and slopes has 3 methods. Of the 18 that aren't close to zero, they agree on every sign, and their range is a median 11% of the largest size. They agree on the order of the charges' volumes.", "series_in_HSE06": {"hydrostatic_pressure": {"volume_change_%": [-1.5, 0.0, 1.5], "pressure_GPa": [0.83, 0.0, -0.77], "band_gap_eV": [0.858, 0.734, 0.612], "charge_+2": {"change_in_formation_energy_meV": [72, 0, -76], "the_same_at_the_conduction_band_meV": [319, 0, -321], "mean_distance_from_Si_to_its_4_nearest_Ga_Å": [2.417, 2.429, 2.442], "mean_distance_from_an_empty_site_of_Sb_to_its_neighbours_Å": [3.207, 3.244, 3.278]}, "charge_0": {"change_in_formation_energy_meV": [-149, 0, 128], "mean_distance_from_Si_to_its_4_nearest_Ga_Å": [2.417, 2.429, 2.44], "mean_distance_from_an_empty_site_of_Sb_to_its_neighbours_Å": [2.593, 2.639, 2.682]}, "(+2/0)_above_the_valence_band_eV": [-0.022, 0.089, 0.191], "notes": ["At -1.5%, (+2/0) lies in the valence band, so the charge +2 isn't stable in the gap there, though the supercell holds it."]}, "biaxial_strain_on_(0 0 1)_unless_another_is_named": {"strain_%": [-2.0, -1.0, 0.0, 1.0, 2.0], "stress_GPa": [-2.0, -0.96, 0.0, 0.9, 1.73], "volume_change_per_unit_strain": 1.16, "band_gap_eV": [0.836, 0.788, 0.734, 0.565, 0.399], "rise_of_the_valence_top_beyond_its_mean_slope_meV": [84, 40, 0, 73, 143], "what_spin–orbit_coupling_would_add_to_that_rise_meV": [4, 1, 0, -33, -59], "charge_+2": {"plane": ["(0 0 1)", "(0 0 1)", null, "(0 1 0)", "(0 1 0)"], "change_in_formation_energy_meV": [228, 123, 0, 74, 121], "the_same_at_the_conduction_band_meV": [431, 230, 0, -264, -550], "mean_distance_from_Si_to_its_4_nearest_Ga_Å": [2.408, 2.419, 2.429, 2.437, 2.445], "mean_distance_from_an_empty_site_of_Sb_to_its_neighbours_Å": [3.19, 3.217, 3.244, 3.273, 3.301]}, "charge_0": {"plane": ["(1 0 0)", "(1 0 0)", null, "(0 1 0)", "(0 1 0)"], "change_in_formation_energy_meV": [-407, -187, 0, 59, 95], "mean_distance_from_Si_to_its_4_nearest_Ga_Å": [2.409, 2.418, 2.429, 2.436, 2.443], "mean_distance_from_an_empty_site_of_Sb_to_its_neighbours_Å": [2.601, 2.616, 2.639, 2.679, 2.721]}, "(+2/0)_above_the_valence_band_eV": [-0.229, -0.066, 0.089, 0.081, 0.076], "notes": ["At -2% and -1%, (+2/0) lies in the valence band, so the charge +2 isn't stable in the gap there, though the supercell holds it."]}, "uniaxial_stress_along_[1 1 0]_unless_another_is_named": {"strain_%": [-1.0, 0.0, 1.0], "stress_GPa": [-0.93, 0.0, 0.88], "volume_change_per_unit_strain": 0.56, "band_gap_eV": [0.717, 0.734, 0.653], "rise_of_the_valence_top_beyond_its_mean_slope_meV": [61, 0, 34], "what_spin–orbit_coupling_would_add_to_that_rise_meV": [-27, 0, -6], "charge_+2": {"direction": ["[1 1 0]", null, "[1 0 -1]"], "change_in_formation_energy_meV": [142, 0, 29], "the_same_at_the_conduction_band_meV": [107, 0, -134], "mean_distance_from_Si_to_its_4_nearest_Ga_Å": [2.424, 2.429, 2.432], "mean_distance_from_an_empty_site_of_Sb_to_its_neighbours_Å": [3.23, 3.244, 3.259]}, "charge_0": {"direction": ["[0 1 -1]", null, "[0 1 1]"], "change_in_formation_energy_meV": [-154, 0, 13], "mean_distance_from_Si_to_its_4_nearest_Ga_Å": [2.424, 2.429, 2.433], "mean_distance_from_an_empty_site_of_Sb_to_its_neighbours_Å": [2.635, 2.639, 2.657]}, "(+2/0)_above_the_valence_band_eV": [-0.059, 0.089, 0.081], "notes": ["At -1%, (+2/0) lies in the valence band, so the charge +2 isn't stable in the gap there, though the supercell holds it."]}}, "run_times": ["r²SCAN relaxation and search for lower states of the perfect supercell, in the DFT code (256 atoms): 336 s on 32 vCPUs (Intel Xeon).", "r²SCAN relaxation, in the DFT code, 5 runs (255 atoms): 220 to 612 s each on 32 vCPUs (AMD EPYC 9755, Intel Xeon 6975P-C).", "HSE06 relaxation and search for lower states of the perfect supercell, in the DFT code (256 atoms): 101 s on one H100.", "HSE06 relaxation and search for lower states, in the DFT code, 2 runs (255 atoms): 106 to 113 s each on one H100.", "HSE06 relaxations and searches for lower states under strain of the perfect supercell, in the DFT code, 8 runs (256 atoms): 193 to 389 s each on one H100.", "HSE06 relaxations and searches for lower states under strain, in the DFT code, 2 runs (255 atoms): 794 to 818 s each on one H100.", "DD-r²SCAN relaxation and search for lower states of the perfect supercell, in the DFT code (256 atoms): 137 s on one H100.", "DD-r²SCAN relaxation and search for lower states, in the DFT code, 2 runs (255 atoms): 139 to 147 s each on one H100.", "r²SCAN relaxation and search for lower states, in the DFT code, 2 runs (255 atoms): 686 to 740 s each on 32 vCPUs (AMD EPYC 9755)."]}